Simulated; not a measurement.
{"series": "Pairs of C on a site of N with a defect on a site of N in wurtzite AlN, at the charge 0", "what_changes": "the partner", "about": "These values are gathered from the members' own records, and the series may have further members that aren't given here. A pair of members is compared in the methods that have both. The methods disagree on it if two put it in opposite orders, each by more than any stated margin, and it's otherwise too close to tell if one is within that margin. Signs are counted likewise. A percentage is null where the mean size is within the margin. Agreement between methods doesn't show that they're right.", "quantities": [{"quantity": "the relaxation volume, in Å³", "methods_and_checks": ["Plane-wave PAW DFT, from supercells' stresses, with each method on its own lattice. Against measurements, and as a share of their mean size, HSE06 missed the volumes of 12 dopants in Si, Ge, GaAs and diamond by 20% on average, the pressure shifts of 16 levels in Si, Ge, GaAs and InP by 19%, and the traceless dipoles of 6 defects in Si and diamond by 26%, with every clear sign right. Most of those levels' shifts are largely the band's own. No other host was checked, and so no oxide or nitride."], "members": [{"member": "C on a site of N", "HSE06": 5.4, "DD-r²SCAN": 5.5, "r²SCAN": 6.2}, {"member": "O on a site of N", "HSE06": 3.1, "DD-r²SCAN": 3.0, "r²SCAN": 3.1}, {"member": "S on a site of N", "HSE06": 15.9, "DD-r²SCAN": 15.9, "r²SCAN": 16.1}, {"member": "a vacancy of N", "HSE06": 2.7, "DD-r²SCAN": 2.8, "r²SCAN": 2.8}], "agreement": {"margin": 0.7, "all methods": {"on_each_member's_sign": {"agree": 4, "disagree": 0}, "on_each_pair's_order": {"agree": 5, "disagree": 0, "too_close_to_tell": 1}}, "DD-r²SCAN against HSE06": {"on_each_member's_sign": {"agree": 4, "disagree": 0}, "on_each_pair's_order": {"agree": 5, "disagree": 0, "too_close_to_tell": 1}, "mean_difference": 0.025, "mean_absolute_difference_as_percent_of_the_mean_size": 1.1, "mean_absolute_difference_in_changes_between_members_as_percent_of_their_mean_size": 1.7}, "r²SCAN against HSE06": {"on_each_member's_sign": {"agree": 4, "disagree": 0}, "on_each_pair's_order": {"agree": 5, "disagree": 0, "too_close_to_tell": 1}, "mean_difference": 0.275, "mean_absolute_difference_as_percent_of_the_mean_size": 4.1, "mean_absolute_difference_in_changes_between_members_as_percent_of_their_mean_size": 6.0}}}]}